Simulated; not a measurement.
{"formula": "V6InSb", "space_group": "Pm-3", "property": "orbital make-up of the electronic states", "method": {"name": "r²SCAN, with Löwdin's projections of the states", "program": "our DFT code", "known_error": "In our tests on 61 crystals, our DFT code and VASP agreed within 0.05 eV on a centre and 1 point on a share nine times in ten, but another choice of orbitals often changes a share by 10 to 60% of itself, and typically moves a centre by 0.1 eV, or by 0.3 for an early metal's d and 0.7 for a metal's p."}, "notes": ["Our DFT code projects the states on free atoms' orbitals, made orthogonal by Löwdin's method, and our own script averages over energy, so counts and shares are approximate.", "A shell's centre is the mean energy of the middle 80% of its filled states, over all its element's atoms, and its marks are the means around their 10% and 90% points. Its count includes its share of the bonds, so a formally empty shell has one too.", "Energies are from the Fermi level, and states are counted down to −17 eV. A shell may have gaps between its marks, so its centre is a mean and needn't be a level. Weight in a distant band can pull a mark far out, and the centre too.", "Densities of states are of both spins, and are converged to about 5%, except beside narrow peaks and in dips. Those at the Fermi level are averaged over about 0.1 eV, so beside a steep edge they take in its tail.", "The rest of the states lies in shells that aren't named, such as most elements' outer s, or in no orbital, as between the atoms. Most metals' empty p shells aren't projected on, so their neighbours' counts and shares take in part of that weight.", "These states are calculated without spin–orbit coupling, which would split In 5p and Sb 5p.", "The remaining notes are on the crystal's structure and ground state.", "r²SCAN can give a metal moments that are too large, or that the real one lacks, and can choose the wrong order.", "r²SCAN's large moments on V made several metals' volumes over 5% too large in our tests."], "caution": "The crystal's structure or ground state is in some doubt; see the notes after the results.", "structure": {"cell": {"a": 5.021}, "sites": [["V", "6f", 0.2518, 0, 0.5], ["In", "1a", 0, 0, 0], ["Sb", "1b", 0.5, 0.5, 0.5]], "relaxed_in": "r²SCAN", "starting_structure": "a guess, made by putting other elements into a known structure and scaling its cell"}, "values": {"filled_shells": {"V 3d": {"electrons_per_atom": 4.0, "centre_eV": -1.63, "lower_mark_eV": -3.6, "upper_mark_eV": -0.5}, "In 5s": {"electrons_per_atom": 1.2, "centre_eV": -6.82, "lower_mark_eV": -7.6, "upper_mark_eV": -4.5}, "In 5p": {"electrons_per_atom": 2.9, "centre_eV": -2.76, "lower_mark_eV": -5.2, "upper_mark_eV": -1.0}, "Sb 5s": {"electrons_per_atom": 1.5, "centre_eV": -11.08, "lower_mark_eV": -11.4, "upper_mark_eV": -7.9}, "Sb 5p": {"electrons_per_atom": 3.8, "centre_eV": -4.55, "lower_mark_eV": -5.7, "upper_mark_eV": -2.1}}, "states_at_the_fermi_level_per_eV_per_atom": 0.17, "mean_states_per_eV_per_atom_in_ranges_from_the_fermi_level": {"−1.5 to 0 eV": 1.02, "−0.3 to 0 eV": 0.44, "0 to 0.3 eV": 0.68, "0 to 1.5 eV": 0.91}, "shares_at_the_fermi_level_percent": {"V 3d": 85, "In 5p": 4, "Sb 5p": 2, "the rest": 9}, "states_at_the_fermi_level_per_eV_per_atom_of_its_element": {"V 3d": 0.19, "In 5s": 0.003, "In 5p": 0.049, "Sb 5s": 0.003, "Sb 5p": 0.026}}, "ground_state": {"method": "r²SCAN", "program": "our DFT code", "energy_above_hull_meV_per_atom": 38, "magnetic_order": "antiferromagnetic"}, "notes_on_the_results": {"notes": ["Within 1.5 eV of the Fermi level the density of states, per eV and atom and averaged over about 0.1 eV, is highest (1.76) at the lower end of that range. Within 1.5 eV of the Fermi level it is lowest (0.15) at −0.05 eV.", "The remaining notes are on the crystal's structure and ground state.", "In its magnetic order, a distortion strains the crystal by up to 0.3% and shifts atoms by up to 0.04 Å, which is averaged out in the structure that is given."]}, "run_times": {"this_property": ["Our DFT code, r²SCAN single point with density of states (8 atoms, 7×7×7 k-mesh, 13×13×13 k-mesh for the density of states, spin-polarised): 71 s on 16 vCPUs (AMD EPYC)."]}}